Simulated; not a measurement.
{"property": "nucleation of a metal on a surface: a small cluster, flat against heaped", "metal": "Co", "atoms": 5, "substrate": "α-cristobalite SiO₂(101) with 4.9 Si–CH₃ per nm²", "series": ["Co clusters on α-cristobalite SiO₂(101) with 4.9 Si–CH₃ per nm², by the number of atoms", "Clusters of 5 atoms on α-cristobalite SiO₂(101) with 4.9 Si–CH₃ per nm², by the metal", "Clusters of 5 Co atoms, by the substrate"], "slab": "The slab was cut from the bulk crystal, with two sheets of tetrahedra. Its lowest layers are held at the bulk's places, and their cut bonds are capped with H. Its top was annealed with the learned potential PET-MAD-S 1.6, and r²SCAN+rVV10 then chose among several forms. Its cell has 128 atoms.", "method": "Plane-wave PAW DFT, with a dipole correction, a 2×2 k-mesh and 0.03 eV of Gaussian smearing, from which the energies are extrapolated to none. r²SCAN+rVV10 (cutoff 570 eV) chose the structures. PBEsol (510 eV) and rev-vdW-DF2 (510 eV) relaxed those again wherever they give a value, with no wider search. All are on r²SCAN+rVV10's lattice. In the DFT code each final energy had a search for lower electronic states with collinear spins, which doesn't try every magnetic order. There is no spin–orbit, zero-point or thermal term, and no vibrations were calculated. The free atom is in each method's lowest state, which needn't be the real atom's.", "search": "The learned potentials PET-MAD-S v1.6.0 and PET-OMat-S v1.0.0 (with D3) and a third one relaxed 626 random, grown and altered starts, some of them as deep as the lone adatom, and any that split or came within 4.3 Å of its periodic image was dropped. r²SCAN+rVV10 at 450 eV on a 1×1 k-mesh shifted off Γ began to relax 27 of their low structures, and went on with 9, of which 4 had the full settings. A potential also chose some of the relaxations' steps, but every structure here ends on DFT's own forces (at most 0.06 eV/Å, or 0.08 in the other relaxed methods).", "definitions": "A cluster is heaped if an atom sits on top of others, or stands over 1.2 Å above one and clearly further from the slab, so an upright one counts. Any other is called flat, and can be tilted, puckered or even three-dimensional. Either may be a saddle. One under which a bond of the slab has parted counts apart, as reacted. Reactions, alloying and defects weren't searched for. But for their difference, the energies are of the lower of flat and heaped, and a positive binding is a gain.", "known_errors": "This method missed our own marks against measurements. In r²SCAN+rVV10, dimers' binding on metals had a median error of 47% (0.09 eV; always guessing the measured median gives 34%), too strong in 6 of 14, with the right sign in 10 of 11 changes over 0.1 eV. Lone atoms' binding, nearly all on metals, had a median error of 26% (0.53 eV; always guessing the measured median gives 15%), too strong in 21 of 26, with the right sign in 48 of 62 changes over 0.1 eV. Whether the flat cluster of six is the lower gave the observed wetting in 50 of 59 pairs, and wrongly said 'wets' in 9 and 'does not wet' in 0, while guessing that metals alone are wetted gets 50. No nitride, silica or passivated face was among these. A search of twice the effort from another seed, on 25 random pairs of this sort, ended over 0.1 eV lower for 8 of 129 structures and as much higher for 1 (by at most 1.2 eV, or 11% of that one's binding against free atoms). It found 6 forms that the first hadn't, and missed 3. With a denser mesh (and a metal one layer thicker) or a wider sheet, the binding per atom of 12 clusters of four against free atoms moved by at most 0.09 eV (2%). Heaped less flat moved by at most 0.11 eV (10% of its mean size), but for one case whose new search missed the lowest heap, by 2.0 eV.", "doubts": ["Some of these results are doubtful; see the notes after them."], "note": "Its flat form's atoms differ in height by 1.0 Å, so that form isn't a level layer.", "energies_eV": {"heaped less flat, for the whole cluster (positive if flat is lower)": {"r²SCAN+rVV10": -1.15}, "binding per atom, against lone adatoms": {"r²SCAN+rVV10": 1.77, "PBEsol": 2.6, "rev-vdW-DF2": 2.25}, "binding of the last atom, against a lone adatom": {"r²SCAN+rVV10": 2.69, "PBEsol": 3.4, "rev-vdW-DF2": 3.08}, "energy per atom over the bulk metal": {"r²SCAN+rVV10": 2.58, "PBEsol": 2.76, "rev-vdW-DF2": 2.58}, "binding per atom, against free atoms": {"r²SCAN+rVV10": 2.31, "PBEsol": 3.06, "rev-vdW-DF2": 2.59}, "binding against two clusters, of 3 and 2 atoms": {"r²SCAN+rVV10": 3.22, "PBEsol": 3.8, "rev-vdW-DF2": 3.58}}, "agreement_on_the_sign": {"binding per atom, against lone adatoms": "all 3 methods agree"}, "changes_of_form": ["In PBEsol the flat cluster became heaped.", "In rev-vdW-DF2 the flat cluster became heaped."], "reacted_over_the_lowest_intact_in_r²SCAN+rVV10_eV": -0.92, "structures_in_r²SCAN+rVV10": {"surface_cell_ang": [[12.86, 0.0], [-2.05, 12.69]], "flat": {"shape": "planar", "raised_atoms": 0, "distances_between_neighbours_ang": [2.27, 2.29, 2.29, 2.31, 2.32, 2.33, 2.37], "each_atom's_nearest_in_the_slab_ang": ["H 2.13, H 2.14, C 2.42", "H 2.44, H 2.73", "H 3.28", "H 2.87, H 3.12", "H 3.18, H 3.44, H 3.48"], "heights_over_the_clean_slab's_highest_atom_but_H_ang": [1.89, 2.52, 2.9, 2.82, 2.78], "largest_move_of_a_slab_atom_but_H_ang": 0.08, "bader_charge_e": 0.06, "atoms'_Hirshfeld_moments_muB": [2.0, 2.2, 2.3, 2.1, 2.2], "moment_of_the_cell_muB": 11.0, "highest_filled_and_lowest_empty_level_on_the_mesh_from_the_vacuum_eV": [-3.97, -3.0], "binding_within_the_cluster_lifted_off_and_frozen_eV": 9.76, "binding_of_that_frozen_cluster_to_the_slab_eV": 0.63, "distance_to_its_periodic_image_ang": 9.0, "atoms_from_its_middle_ang": ["Co -0.17 1.54 -0.69", "Co 1.65 0.17 -0.06", "Co 1.22 -2.09 0.32", "Co -0.48 -0.55 0.24", "Co -2.23 0.92 0.20"], "nearest_slab_atoms_ang": ["H -1.12 2.27 -2.46", "H 0.65 2.68 -2.31", "C -0.36 3.06 -2.56", "H 3.15 0.72 -1.91", "H -0.60 3.90 -1.90", "H 2.50 -0.85 -2.44", "H 0.35 -0.21 -2.75", "H -0.75 -1.56 -2.43", "C 3.33 -0.14 -2.57", "H -1.39 -0.02 -3.00", "C -0.56 -0.72 -3.10"]}, "heaped": {"shape": "three-dimensional", "raised_atoms": 3, "distances_between_neighbours_ang": [2.23, 2.25, 2.25, 2.25, 2.27, 2.28, 2.29, 2.43, 2.67], "each_atom's_nearest_in_the_slab_ang": ["H 2.90", "H 1.79, H 1.97, C 2.18", "O 2.13", "H 2.94, H 3.17, H 3.33", "H 3.64"], "heights_over_the_clean_slab's_highest_atom_but_H_ang": [2.12, 1.22, 0.34, 1.92, 3.42], "largest_move_of_a_slab_atom_but_H_ang": 0.22, "bader_charge_e": 0.08, "atoms'_Hirshfeld_moments_muB": [2.3, 1.7, 2.0, 2.4, 2.5], "moment_of_the_cell_muB": 11.0, "highest_filled_and_lowest_empty_level_on_the_mesh_from_the_vacuum_eV": [-3.68, -2.71], "binding_within_the_cluster_lifted_off_and_frozen_eV": 10.51, "binding_of_that_frozen_cluster_to_the_slab_eV": 1.03, "distance_to_its_periodic_image_ang": 10.4, "atoms_from_its_middle_ang": ["Co -1.00 0.95 0.32", "Co 1.04 0.60 -0.59", "Co -1.01 -0.38 -1.46", "Co 0.23 -1.41 0.12", "Co 0.74 0.24 1.61"], "nearest_slab_atoms_ang": ["H 2.19 -0.19 -1.71", "H 1.41 1.41 -2.34", "O -1.67 -0.44 -3.49", "C 2.29 0.73 -2.37", "H -2.38 -2.65 -1.54", "H -3.48 -1.33 -1.13", "H 3.19 1.28 -2.12", "C -3.27 -2.10 -1.88", "H -1.76 2.98 -1.60", "Si -3.02 -1.40 -3.56", "H 0.36 -4.33 -1.11", "Si -0.72 0.35 -4.57", "H 1.38 3.61 -1.67"]}, "reacted": {"shape": "three-dimensional", "distances_between_neighbours_ang": [2.22, 2.26, 2.27, 2.31, 2.32, 2.35, 2.35, 2.44, 2.59], "each_atom's_nearest_in_the_slab_ang": ["Si 2.23", "O 2.07", "H 1.97, C 2.01", "C 2.07, O 2.29, H 2.30, O 2.32", "H 2.86, H 3.08"], "heights_over_the_clean_slab's_highest_atom_but_H_ang": [0.22, -0.06, 1.67, -0.29, 1.85], "slab_bonds_parted": {"C–Si": 1}, "largest_move_of_a_slab_atom_but_H_ang": 3.64, "bader_charge_e": 0.8, "atoms'_Hirshfeld_moments_muB": [1.6, 1.9, 1.7, 1.9, 2.0], "moment_of_the_cell_muB": 9.0, "highest_filled_and_lowest_empty_level_on_the_mesh_from_the_vacuum_eV": [-3.48, -2.61], "distance_to_its_periodic_image_ang": 10.0, "atoms_from_its_middle_ang": ["Co 0.62 1.10 -0.46", "Co 0.35 -1.13 -0.74", "Co -0.76 -0.06 0.99", "Co -1.68 0.45 -0.97", "Co 1.47 -0.35 1.18"], "nearest_slab_atoms_ang": ["H -2.10 1.14 1.79", "C -2.61 0.73 0.87", "O 0.23 -2.44 -2.35", "Si 0.49 1.03 -2.68", "O -3.49 0.63 -2.36", "H -3.07 1.63 0.43", "O -1.09 0.63 -3.20", "H 3.18 1.44 -0.65", "H -3.40 0.06 1.20", "Si -2.50 1.35 -3.47", "H 3.26 -0.95 -0.96", "O 1.38 -0.26 -3.28", "Si 1.23 -1.83 -3.53", "H -1.42 -3.45 0.02", "H -4.07 -1.59 -0.43", "Si -1.04 -3.52 -2.40", "H -0.26 4.24 -0.83", "O -2.39 2.92 -3.15"]}}, "lone_adatom": {"binding_against_the_free_atom_eV": {"r²SCAN+rVV10": 0.54, "PBEsol": 0.46, "rev-vdW-DF2": 0.34}, "in_r²SCAN+rVV10": {"each_atom's_nearest_in_the_slab_ang": ["O 2.12"], "heights_over_the_clean_slab's_highest_atom_but_H_ang": [0.3], "largest_move_of_a_slab_atom_but_H_ang": 0.15, "bader_charge_e": 0.06, "atoms'_Hirshfeld_moments_muB": [2.8], "moment_of_the_cell_muB": 3.0, "highest_filled_and_lowest_empty_level_on_the_mesh_from_the_vacuum_eV": [-3.77, -2.11]}}, "free_atom's_unpaired_electrons": {"r²SCAN+rVV10": 3.0, "PBEsol": 3.0, "rev-vdW-DF2": 3.0, "HSE06+D3(BJ)": 3.0}, "bulk_metal_cohesive_energy_eV": {"r²SCAN+rVV10": 4.89, "PBEsol": 5.82, "rev-vdW-DF2": 5.17}, "fcc_Co_over_the_hcp_that_is_the_reference_eV": {"r²SCAN+rVV10": -0.04, "PBEsol": 0.02, "rev-vdW-DF2": 0.02}, "clean_slab_in_r²SCAN+rVV10": {"band_edges_from_the_vacuum_on_a_2x2_mesh_through_Gamma_eV": [-7.33, -0.64]}, "other_runs": "Those of the lone adatom, the clean slab and the other references are in this pair's record of two atoms, and each smaller cluster's in its own.", "notes_on_the_results": {"doubts": ["The flat cluster rests on top of the surface's caps, 1.5 Å higher than the foot of the heaped one, which reaches between them, so heaped less flat isn't a preference of shape. Starts at the lone adatom's depth left no lower intact flat one, though a flat one between them may have been missed.", "With 1, 2, 3, 4 and 5 Co a reacted structure lies lower in r²SCAN+rVV10, so the intact ones that the energies use are only metastable.", "The program questioned the state or energy of the lone adatom in HSE06+D3(BJ) (dispersion_reference_change)."]}, "run_times": ["relaxations with a learned potential, and not DFT, 4 runs (133 atoms): 2 to 12 s each on one shared H100.", "search for a cluster's structures on the learned potential PET-MAD-S v1.6.0 (133 atoms): 1,173 s on 8 vCPUs (Intel Xeon).", "search for a cluster's structures on the learned potential PET-OMat-S v1.0.0 (133 atoms): 1,870 s on 8 vCPUs (AMD EPYC).", "r²SCAN+rVV10 points of a first look at a cluster (first steps chosen on PET-MAD-S v1.6.0, corrected to them), in the DFT code, 10 runs (133 atoms): 157 to 982 s each on 8 vCPUs (AMD EPYC, AMD EPYC 9755, Intel Xeon).", "r²SCAN+rVV10 points of a first look at a cluster (first steps chosen on PET-OMat-S v1.0.0, corrected to them), in the DFT code, 14 runs (133 atoms): 393 to 2,086 s each on 8 vCPUs (AMD EPYC, AMD EPYC 9755, Intel Xeon).", "r²SCAN+rVV10 points of a first look at a cluster, in the DFT code, 3 runs (133 atoms): 276 to 725 s each on 8 vCPUs (AMD EPYC, AMD EPYC 9755, Intel Xeon).", "r²SCAN+rVV10 points that relax a cluster (first steps chosen on PET-OMat-S v1.0.0, corrected to them), in the DFT code, 4 runs (133 atoms): 2,006 to 2,482 s each on 8 vCPUs (AMD EPYC 9755, Intel Xeon).", "r²SCAN+rVV10 points that relax a cluster, in the DFT code, 2 runs (133 atoms): 708 to 1,283 s each on 8 vCPUs (AMD EPYC, AMD EPYC 9755).", "r²SCAN+rVV10 points that relax a cluster (first steps chosen on PET-MAD-S v1.6.0, corrected to them), in the DFT code, 3 runs (133 atoms): 1,455 to 4,957 s each on 8 vCPUs (AMD EPYC, Intel Xeon).", "r²SCAN+rVV10 points that relax a cluster, with the search for lower states (first steps chosen on PET-OMat-S v1.0.0, corrected to them), in the DFT code (133 atoms): 5,147 s on 16 vCPUs (Intel Xeon).", "r²SCAN+rVV10 points that relax a cluster, with the search for lower states, in the DFT code, 2 runs (133 atoms): 1,255 to 2,483 s each on 16 vCPUs (AMD EPYC, Intel Xeon).", "r²SCAN+rVV10 points that relax a cluster, with the search for lower states (first steps chosen on PET-MAD-S v1.6.0, corrected to them), in the DFT code (133 atoms): 2,891 s on 16 vCPUs (Intel Xeon).", "search for a cluster's structures at the lone adatom's depth, on the learned potential PET-MAD-S v1.6.0 (133 atoms): 464 s on 16 vCPUs (Intel Xeon).", "search for a cluster's structures at the lone adatom's depth, on the learned potential PET-OMat-S v1.0.0 (133 atoms): 372 s on 16 vCPUs (AMD EPYC).", "PBEsol points that relax a cluster, with the search for lower states (first steps chosen on PET-OMat-S v1.0.0, corrected to them), in the DFT code (133 atoms): 1,435 s on 16 vCPUs (Intel Xeon).", "rev-vdW-DF2 points that relax a cluster, with the search for lower states (first steps chosen on PET-OMat-S v1.0.0, corrected to them), in the DFT code (133 atoms): 1,009 s on 16 vCPUs (AMD EPYC).", "rev-vdW-DF2 points that relax a cluster, with the search for lower states, in the DFT code, 2 runs (133 atoms): 1,634 to 2,045 s each on 16 vCPUs (Intel Xeon).", "r²SCAN+rVV10 single points of a cluster lifted off its slab, with the search for lower states, in the DFT code, 2 runs (5 atoms): 1,865 to 1,907 s each on 8 vCPUs (Intel Xeon).", "PBEsol points that relax a cluster, with the search for lower states, in the DFT code (133 atoms): 719 s on 16 vCPUs (AMD EPYC)."]}